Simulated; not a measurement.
{"formula": "Ta4NiAs", "space_group": "I422", "property": "Bader charges", "method": {"name": "r²SCAN, with Bader's analysis of the density", "program": "our DFT code", "known_error": "In our tests on over 100 crystals, our DFT code's and VASP's mean charges of an element differed by 0.01 e in the median, and by about 0.3 e at most, in perchlorates, where our DFT code's match a calculation with all the electrons."}, "notes": ["A Bader charge is not an oxidation state: in a salt it's usually smaller, and in an alloy it also counts how the atoms share the space.", "Our own script averages the atoms' charges, and gives any maximum of the density on a bond between two like atoms of a non-metal or metalloid to those atoms.", "Electrons between the atoms, as in an electride, count as an atom's unless the density has a maximum there.", "The values leave out spin–orbit coupling."], "structure": {"cell": {"a": 6.203, "c": 4.989}, "sites": [["Ta", "8j", 0.1586, 0.6586, 0.25], ["Ni", "2a", 0, 0, 0], ["As", "2b", 0, 0, 0.5]], "relaxed_in": "r²SCAN", "starting_structure": "a guess, made by putting other elements into another crystal's structure, and relaxing or resizing it with learned potentials"}, "values": {"mean_charges_e": {"Ta": 0.67, "Ni": -1.21, "As": -1.48}, "mean_basin_volumes_Å3": {"Ta": 16.2, "Ni": 14.0, "As": 17.4}}, "ground_state": {"method": "r²SCAN", "program": "our DFT code", "energy_above_hull_meV_per_atom": 0, "magnetic_order": "none"}, "run_times": {"this_property": ["Our DFT code, r²SCAN single point with Bader charges (6 atoms, 10×10×10 k-mesh): 33 s on 4 vCPUs (AMD EPYC)."]}}